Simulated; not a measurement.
{"subject": "Segregation of Cu to the Σ3 (111)[1-10] symmetric tilt boundary of Rh (fcc)", "series": ["Guests at the Σ3 (111)[1-10] symmetric tilt boundary of Rh (fcc), in which the guest changes", "Cu at the grain boundaries of Rh (fcc), in which the boundary changes", "Cu at the Σ3 (111)[1-10] symmetric tilt boundary of fcc metals, in which the host changes"], "method": "Plane-wave PAW r²SCAN, at a cutoff of 450 eV, with no spin–orbit coupling, zero-point energy or entropy. The periodic cell has 144 sites and one guest for every 0.75 nm² of the boundary, 9.3 Å from its images. Its size is fixed, and its second boundary, whose atoms are held, is 13.2 Å away. The learned potential PET-MAD proposed forms at the boundary from 15 starts. r²SCAN relaxed 2 of those forms, mostly the likeliest to be lowest. The perfect crystal, in a cell of 108 sites, was searched likewise. The starts had the guest both on sites and in holes, and an atom that it replaces goes to the perfect crystal. A guest beside a vacancy wasn't tried, and a large one may lie lower there. Relaxations ran to 0.015 eV/Å, looser than the program's default, on 6 k-points with a Gaussian smearing of 0.25 eV. Each energy is a single point on 30 k-points, at a smearing of 0.15 eV, with a search for lower electronic states, extrapolated to no smearing. In those the program solves a few k-points and interpolates to the rest, which isn't its default, and the search's trials take a coarser mesh. The other cells' meshes are about as dense. The other methods are such single points on r²SCAN's lowest structures, scaled to their own volume of Rh: PBEsol (360 eV, lengths × 0.9943) and RPBE (360 eV, lengths × 1.0142). Neighbours are an element's atoms up to 1.25 times as far as its nearest. A segregation energy is a form's energy less that of the guest's lowest form in the perfect crystal, so a negative one means that the boundary binds it. Whether the guest would dissolve or precipitate isn't tested.", "known_errors": "In our tests on 14 cases in metals, twice the area moved the lowest segregation energy by 0.04 eV on average (6% of the mean size, and at most 0.20 eV), and the change in the work of separation by 0.05 eV on average (5% of the mean size, and at most 0.39 eV). Harder searches on other potentials found a form over 0.05 eV lower, in the bulk or at the boundary, in none of 40 random cases, and on the faces in 1 of 40.", "lab_check": "This sort missed its lab check, of segregation energies in metals. Differences between guests' enthalpies in one metal were off by 0.43 eV, or 139% of their measured size. The median of three of our higher-energy boundaries stood for a polycrystal. Ours is the lowest site's energy at 0 K, while a measurement is made hot, and averages over many sites.", "clean_boundary": {"method": "r²SCAN", "crystal": "fcc", "sigma": 3, "disorientation_deg": 60.0, "energy_J_m2": 0.133, "excess_volume_A": 0.0, "work_of_separation_J_m2": 4.39, "roomiest_hole_radius_A": 1.9, "roomiest_hole_radius_in_the_bulk_A": 1.9, "repeat_in_coincidence_cells": 1, "found_by": "A search of 3,485 trials on interatomic potentials, ranked by the learned PET-MAD, varied the grains' slide, the boundary's number of atoms and its repeat, at the crystal's composition. r²SCAN relaxed the lowest candidates, and this is the lowest of those that ended soundly, or the simplest that ties with it."}, "in_the_perfect_crystal": [{"form": "in place of Rh", "r²SCAN": {"site_without_the_guest": {"neighbours": "12 Rh at a mean 2.69 Å", "Voronoi_volume_A3": 13.7}, "guest_to_neighbours_A": {"Rh": [2.68, 2.68, 2.68, 2.68, 2.68, 2.68, 2.68, 2.68, 2.68, 2.68, 2.68, 2.68]}, "guest_Voronoi_volume_A3": 13.6, "largest_move_of_the_host_A": 0.01, "guest_Bader_charge_e": 0.24}}], "at_the_boundary": [{"form": "in place of Rh, on the plane", "such_places_per_nm2": 15.99, "r²SCAN": {"site_without_the_guest": {"neighbours": "12 Rh at a mean 2.69 Å", "Voronoi_volume_A3": 13.8}, "guest_to_neighbours_A": {"Rh": [2.68, 2.68, 2.68, 2.68, 2.68, 2.68, 2.68, 2.68, 2.68, 2.68, 2.68, 2.68]}, "guest_Voronoi_volume_A3": 13.6, "largest_move_of_the_host_A": 0.02, "guest_Bader_charge_e": 0.23, "segregation_energy_eV": -0.11}}, {"form": "in place of Rh, 2.2 Å from the plane", "such_places_per_nm2": 31.98, "r²SCAN": {"site_without_the_guest": {"neighbours": "12 Rh at a mean 2.69 Å", "Voronoi_volume_A3": 13.7}, "guest_to_neighbours_A": {"Rh": [2.67, 2.67, 2.67, 2.68, 2.68, 2.68, 2.68, 2.68, 2.68, 2.69, 2.69, 2.69]}, "guest_Voronoi_volume_A3": 13.6, "largest_move_of_the_host_A": 0.02, "guest_Bader_charge_e": 0.25, "segregation_energy_eV": -0.08}}], "lowest_form": {"segregation_energy_eV": {"r²SCAN": -0.11, "PBEsol": -0.11, "RPBE": -0.09}, "agreement": "The methods agree on the sign. In r²SCAN, PBEsol and RPBE the boundary binds the guest. They span 0.02 eV, or 18% of the largest."}, "cohesion": {"method": "The cell is parted at the weakest cut that was found for the clean boundary (others may be as weak) by 13 Å of vacuum, with a dipole correction, and relaxed. The change in the work of separation is the guest's energy on the faces less that in its lowest form at the boundary (Rice and Wang's measure), so a positive one strengthens it and a negative one embrittles it. This is ideal brittle parting, with no plasticity, and it matters only as far as the guest gathers there. r²SCAN relaxed 2 of the potential's forms on the faces.", "lab_check": "This sort passed its lab check, of the sign of a guest's effect on cohesion in metals. Most of those measurements are loose, and the size of the change is unchecked.", "doubts": ["Some of these results are doubtful; see the notes after them."], "with_the_guest_in_its_lowest_form_on_or_just_under_either_face": {"form": "in place of Rh, in the outermost plane of a face", "r²SCAN": {"site_without_the_guest": {"neighbours": "9 Rh at a mean 2.68 Å"}, "guest_to_neighbours_A": {"Rh": [2.68, 2.68, 2.68, 2.68, 2.68, 2.68, 2.68, 2.69, 2.69]}, "largest_move_of_the_host_A": 0.02, "guest_Bader_charge_e": 0.17, "change_in_work_function_eV": -0.03, "segregation_energy_eV": -0.37}, "change_in_work_of_separation_eV_per_guest": {"r²SCAN": -0.26, "PBEsol": -0.29, "RPBE": -0.27}, "at_this_coverage": {"r²SCAN": {"J_m2": -0.06, "percent_of_the_clean_work": -1.3}}, "agreement": "The methods agree on the sign. In r²SCAN, PBEsol and RPBE it lowers the work of separation of the boundary. They span 0.03 eV, or 10% of the largest."}, "with_the_guest_left_where_that_cut_finds_it": "the same form", "notes_on_the_results": {"doubts": ["In r²SCAN, on the faces, the cell without the guest is magnetic, which may be an artefact."]}}, "structure": {"about": "The lowest form at the boundary, relaxed in r²SCAN, in Å, from the guest outwards. The boundary is normal to z.", "cell": [[8.062, 4.655, 0.0], [-8.062, 4.655, 0.0], [0.0, 0.0, 26.337]], "atoms": "Cu 0.00 0.00 0.00; Rh 1.34 -2.32 0.00; Rh -1.34 2.32 0.00; Rh -1.34 -2.32 0.00; Rh -2.68 0.00 0.00; Rh 1.34 2.32 0.00; Rh 2.68 0.00 0.00; Rh -1.34 0.77 -2.19; Rh 0.00 -1.55 -2.19; Rh -1.34 0.77 2.19; Rh 0.00 -1.55 2.19; Rh 1.34 0.77 -2.19; Rh 1.34 0.77 2.19; Rh -2.68 -1.55 2.20; Rh -2.68 -1.55 -2.19; Rh 0.00 3.10 -2.19; Rh 2.68 -1.55 -2.19; Rh 0.00 3.10 2.19; Rh 2.68 -1.55 2.19; Rh -1.34 -0.78 -4.38; Rh -1.34 -0.78 4.38; Rh 0.00 1.55 -4.38; Rh 0.00 1.55 4.38; Rh 1.34 -0.77 -4.38; Rh 1.34 -0.78 4.38; Rh -4.03 0.78 2.20; Rh -1.34 -3.88 2.20; Rh -4.03 0.78 -2.20; Rh -1.34 -3.88 -2.20; Rh -2.69 3.10 -2.20; Rh -2.69 3.10 2.20; Rh 1.34 -3.88 -2.20; Rh 1.34 -3.88 2.20; Rh -4.03 -2.33 0.00; Rh -4.03 2.33 0.00; Rh 2.69 3.10 -2.20; Rh 4.03 0.78 -2.20; Rh 4.03 0.78 2.20; Rh -2.69 1.55 -4.39; Rh -2.69 1.55 4.39; Rh 0.00 -3.10 -4.39; Rh 0.00 -3.10 4.39; Rh 2.69 1.55 -4.39; Rh 2.69 1.55 4.39; Rh -5.37 0.00 0.00; Rh 5.38 0.00 0.00; Rh -4.03 -0.77 -4.38; Rh -2.68 -3.10 -4.38; Rh -4.03 -0.77 4.38; Rh -2.68 -3.10 4.38; Rh -1.34 3.88 -4.38; Rh -1.34 3.88 4.38; Rh 2.69 -3.10 -4.38; Rh 1.35 3.88 4.38; Rh 2.69 -3.10 4.38; Rh 4.03 -0.77 -4.38; Rh 4.03 -0.77 4.38; Rh -5.37 -1.55 2.20; Rh 0.00 0.00 -6.58; Rh 0.00 0.00 6.58; Rh -2.69 0.00 6.58; Rh -2.69 0.00 -6.58; Rh -1.34 2.33 -6.58; Rh -1.34 2.33 6.58; Rh 1.34 2.33 -6.58; Rh -1.34 -2.33 6.58; Rh -1.34 -2.33 -6.58; Rh 1.34 2.33 6.58; Rh 2.69 0.00 -6.58; Rh 1.35 -2.33 -6.58; Rh 2.69 0.00 6.58; Rh 1.35 -2.33 6.58; Rh -4.03 2.32 -6.58; Rh -4.03 2.32 6.58; Rh 4.03 2.32 -6.58; Rh 4.03 2.32 6.58; Rh 0.00 -4.65 -6.58; Rh 0.00 -4.65 6.58; Rh -6.72 -0.78 -4.38; Rh 8.06 0.00 0.00; Rh -5.37 0.00 6.58; Rh -5.37 0.00 -6.58; Rh 5.38 0.00 -6.58; Rh 5.38 0.00 6.58; Rh -1.34 0.77 -8.78; Rh -1.34 0.77 8.78; Rh 1.34 0.77 -8.78; Rh 1.34 0.77 8.78; Rh 0.00 -1.55 8.78; Rh 0.00 -1.55 -8.78; Rh 0.00 3.10 -8.78; Rh 0.00 3.10 8.78; Rh -2.69 -1.55 8.78; Rh -2.69 -1.55 -8.78; Rh 2.69 -1.55 -8.78; Rh 2.69 -1.55 8.78; Rh 2.69 3.10 -8.78; Rh -2.69 3.10 8.78; Rh -2.69 3.10 -8.78; Rh -4.03 0.77 8.78; Rh 2.69 3.10 8.78; Rh 4.03 0.77 -8.78; Rh -4.03 0.77 -8.78; Rh 4.03 0.77 8.78; Rh 0.00 1.55 10.97; Rh 0.00 1.55 -10.97; Rh 1.34 -0.78 10.97; Rh 1.34 -0.78 -10.97; Rh -1.34 -0.78 -10.97; Rh -1.34 -0.78 10.97; Rh -6.72 0.77 8.78; Rh -6.72 0.77 -8.78; Rh 6.72 0.77 -8.78; Rh 6.72 0.77 8.78; Rh -2.69 1.55 10.97; Rh -2.69 1.55 -10.97; Rh 2.69 1.55 -10.97; Rh 2.69 1.55 10.97; Rh 0.00 -3.11 10.97; Rh 0.00 -3.11 -10.97; Rh 1.34 3.87 10.97; Rh 1.34 3.87 -10.97; Rh -1.34 3.87 10.97; Rh -1.34 3.87 -10.97; Rh 4.03 -0.78 10.97; Rh 4.03 -0.78 -10.97; Rh -4.03 -0.78 10.97; Rh -4.03 -0.78 -10.97; Rh 5.37 1.55 10.97; Rh 5.37 1.55 -10.97; Rh -5.38 1.55 10.97; Rh -5.38 1.55 -10.97; Rh 0.00 -0.01 -13.17; Rh 1.34 2.32 -13.17; Rh -1.34 2.32 -13.17; Rh 2.69 -0.01 -13.17; Rh -2.69 -0.01 -13.17; Rh 1.34 -2.33 -13.17; Rh -1.34 -2.33 -13.17; Rh 0.00 4.65 -13.17; Rh 4.03 2.32 -13.17; Rh -4.03 2.32 -13.17; Rh 5.37 -0.01 -13.17; Rh -5.38 -0.01 -13.17"}, "run_times": ["relaxations with the learned potential PET-MAD, which propose the guest's sites, 3 runs (108 to 144 atoms): 113 to 128 s each on 16 vCPUs (AMD EPYC).", "r²SCAN relaxation, 7 runs (108 to 144 atoms): 100 to 850 s each on 8 vCPUs (AMD EPYC).", "r²SCAN single point, with a search for lower electronic states, in the DFT code, 3 runs (108 to 144 atoms): 33 to 108 s each on one H200.", "PBEsol stresses of the perfect crystal, for its lattice, in the DFT code (1 atoms): 6 s on 16 vCPUs (AMD EPYC).", "PBEsol single point, with a search for lower electronic states, in the DFT code, 2 runs (108 atoms): 144 to 349 s each on 8 vCPUs (AMD EPYC).", "RPBE stresses of the perfect crystal, for its lattice, in the DFT code (1 atoms): 5 s on 16 vCPUs (AMD EPYC).", "RPBE single point, with a search for lower electronic states, in the DFT code, 2 runs (108 atoms): 247 to 345 s each on 8 vCPUs (AMD EPYC).", "r²SCAN single point, with a search for lower electronic states, in the DFT code (144 atoms): 61 s on one H100.", "r²SCAN single point, with a search for lower electronic states, in the DFT code, 2 runs (144 atoms): 3,025 to 3,068 s each on 16 vCPUs (Intel Xeon).", "PBEsol single point, with a search for lower electronic states, in the DFT code (144 atoms): 1,347 s on 16 vCPUs (Intel Xeon).", "PBEsol single point, with a search for lower electronic states, in the DFT code, 2 runs (144 atoms): 31 to 54 s each on one H200.", "RPBE single point, with a search for lower electronic states, in the DFT code (144 atoms): 1,062 s on 16 vCPUs (Intel Xeon).", "RPBE single point, with a search for lower electronic states, in the DFT code, 2 runs (144 atoms): 31 to 49 s each on one H200.", "r²SCAN relaxation, 3 runs (144 atoms): 736 to 1,558 s each on 16 vCPUs (AMD EPYC, Intel Xeon).", "r²SCAN relaxation, in which at least one calculation stopped for want of memory: 988 s on 16 vCPUs (AMD EPYC 9R45).", "r²SCAN relaxation (144 atoms): 1,281 s on 32 vCPUs (AMD EPYC 9755).", "r²SCAN single point, with a search for lower electronic states, in the DFT code (144 atoms): 5,346 s on 32 vCPUs (AMD EPYC 9755).", "PBEsol single point, with a search for lower electronic states, in the DFT code (144 atoms): 34 s on one H100.", "RPBE single point, with a search for lower electronic states, in the DFT code (144 atoms): 38 s on one H100."]}